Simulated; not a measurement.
{"property": "the segregation of a surface solute to a step, and its effect on the step's energy", "crystal": "fcc Cu", "terrace": "(111)", "step": "the A step (close-packed, with a square microfacet)", "guest": "Ru", "series": ["Solutes at the A step (close-packed, with a square microfacet) on Cu(111), by the guest", "Ru as a solute at steps, by the surface and its step"], "method": "Plane-wave PAW DFT in VASP 6.6.1, in r²SCAN+rVV10, PBEsol and RPBE, with the datasets Cu and Ru (made for PBE), a cutoff of 400 eV and 0.3 eV of first-order Methfessel–Paxton smearing, from which the energies are extrapolated to none. In rVV10, b is 11.95. PBEsol relaxed the atoms, keeping their symmetry, until no force passed 0.018 eV/Å, with rough real-space projectors and 8 k-points in the whole zone. Each method's energy is a single point on that structure, stretched to the method's own bulk lattice, on 21 k-points in PBEsol and as dense a mesh in the others. The guest began with 3 μB (shared over all its dataset's valence electrons) in every run, with collinear spins, from a density without spin. The guest's moment is that within its PAW sphere. There is no spin–orbit, zero-point or thermal term. No reconstruction was tried, though some real faces and edges have one. The slab is a (557) vicinal face of 84 atoms, about 5 layers thick with its lowest 42 atoms held, whose terraces are 12.4 Å wide. It has one guest in each 7.6 Å along the steps. All sites share that cell and k-mesh, and the single points have a dipole correction.", "definitions": "The guest took the place of one Cu atom in the top layer: in the terrace's middle, in the step's edge, or in its foot, which is the lower terrace's first bare row. It was also added against the step, where the next row would begin, and in each sort of hollow in the terrace's middle. Those slabs have one more Cu atom, which is counted at the bulk metal's energy, as if it came from a kink. Deeper sites, kinks and pairs of guests weren't tried, and any of them may lie lower. The binding is the lowest energy in the terrace's middle less the lowest at the step, so a positive one means that the guest gathers at steps. The ratio of occupancies is the Boltzmann factor of that alone, for dilute guests in equilibrium. The change in the step's energy is for moving one guest from the terraces to each 7.6 Å of step. Distances are PBEsol's, with the edge and the terrace's plane taken at the unrelaxed sites, and neighbours' coordinates are along the step, across it towards the lower terrace, and up from the terrace. A change in the work function is from the clean slab's, is converged only to about 0.04 eV, and is left out where a run's density hadn't settled enough for that.", "known_errors": "This method missed our check against 30 observations of whether a guest gathers at steps, which asked it to beat always guessing steps. The sign of r²SCAN+rVV10's binding was right in 27 of the 29 that it was run on, and PBEsol's and RPBE's in 28 of 30, exactly as many as by that guess. Every wrong sign was that of a binding within about 0.06 eV of zero, and r²SCAN+rVV10's for Fe in Pt compared unlike magnetic states. The test is weak: only two of the observed guests stay on terraces, several were seen as rows and not as single atoms, and it doesn't test the binding's size. Those counts are for our usual k-mesh. On a denser one, r²SCAN+rVV10's binding of S on Cu(100) goes from just under zero to 0.02 eV, which makes that sign wrong too. The cell's size is the largest numerical error that we found. In PBEsol tests of guests on Cu, Mo and Ru, terraces about 1.5 times as wide moved the binding by 0.01 to 0.12 eV, which is 5 to 40% of those over 0.1 eV. From five to seven layers, that of Cu in Mo ranged from 0.30 to 0.35 eV. From five to eight, that of In in Cu fell from 0.13 to 0.09 eV, though on a denser k-mesh only from 0.11 to 0.10. Denser meshes moved four guests' bindings by at most 0.02 eV (17%), but that of S on a thinner slab of Cu(100) from 0.03 to 0.06 eV. For 40 guests on Cu and Ag that we chose for their sensitivity to the mesh, one 1.4 times as dense each way as our usual one moved the bindings by a median of 0.03 eV and by at most 0.05 eV, and those over 0.1 eV by 4 to 30%. On Al, a mesh 1.7 times as dense each way as our usual one moved them by up to 0.05 eV, which took that of Ag from 0.25 to 0.20 eV (20%). Relaxing in each method moved those of In and O on Cu, which have no spin, by under 0.01 eV (5%). In r²SCAN+rVV10 it lowered that of Mo in Cu, whose moment differs between methods, by 0.03 eV (19%). Randomly moved starts found no lower site in four cases.", "binding_to_the_step_eV": {"RPBE": 0.09}, "energies_relative_to_that_in_the_terrace_eV": {"in the edge": {"r²SCAN+rVV10": 0.39, "PBEsol": 0.53, "RPBE": 0.46}, "in the foot": {"RPBE": -0.09}, "added against the step": {"r²SCAN+rVV10": 0.92, "PBEsol": 1.26, "RPBE": 1.02}, "added on the terrace": {"r²SCAN+rVV10": 1.93, "PBEsol": 2.47, "RPBE": 1.95}}, "lowest_at_the_step": {"r²SCAN+rVV10": "in the foot", "PBEsol": "in the foot", "RPBE": "in the foot"}, "check_of_the_k_mesh": "On the relaxations' mesh, which is about 1.5 times as coarse each way, PBEsol's binding changes by +19 meV (16%), and its energies relative to the terrace by up to 126 meV.", "log10_of_the_ratio_of_the_best_step_site's_occupancy_to_the_best_terrace_site's": {"25 °C": {"r²SCAN+rVV10": 1.8, "PBEsol": 2.0, "RPBE": 1.5}, "200 °C": {"r²SCAN+rVV10": 1.1, "PBEsol": 1.3, "RPBE": 0.9}, "400 °C": {"r²SCAN+rVV10": 0.8, "PBEsol": 0.9, "RPBE": 0.7}}, "change_in_the_step's_energy_at_this_coverage_meV_per_ang": {"r²SCAN+rVV10": -14, "PBEsol": -16, "RPBE": -11}, "clean_step_energy_from_thicker_slabs_meV_per_ang": {"r²SCAN+rVV10": 132, "PBEsol": 125, "RPBE": 91}, "second_start_of_the_spin": "Where the guest kept a moment in r²SCAN+rVV10, that method began again from PBEsol's magnetic state, and the lower end counts. The two ends agreed within 0.01 eV.", "sites": [{"site": 1, "place": "in the terrace", "nearest_atoms": "3 Cu beneath the surface at 2.51 to 2.52 Å and 6 Cu of the terrace at 2.52 to 2.53 Å", "above_the_terrace's_plane_ang": -0.04, "energy_relative_to_that_in_the_terrace_eV": {"r²SCAN+rVV10": 0.0, "PBEsol": 0.0, "RPBE": 0.0}, "change_in_the_work_function_eV": {"PBEsol": 0.03}, "moment_muB": {"r²SCAN+rVV10": 0.0, "PBEsol": 0.0, "RPBE": 0.0}, "neighbours_from_the_guest_ang": ["Cu 0.00 1.46 -2.04", "Cu -1.27 -0.74 -2.04", "Cu 1.27 -0.74 -2.04", "Cu -1.27 2.18 0.04", "Cu 1.27 2.18 0.04", "Cu -1.27 -2.18 0.05", "Cu 1.27 -2.18 0.05", "Cu 2.53 -0.01 0.04", "Cu -2.53 -0.01 0.04"]}, {"site": 2, "place": "in the edge", "nearest_atoms": "2 Cu beneath the surface at 2.48 Å, 1 Cu of the foot at 2.49 Å, 2 Cu of the terrace at 2.51 Å and 2 Cu of the edge at 2.54 Å", "beyond_the_edge_ang": -0.06, "energy_relative_to_that_in_the_terrace_eV": {"r²SCAN+rVV10": 0.39, "PBEsol": 0.53, "RPBE": 0.46}, "change_in_the_work_function_eV": {"PBEsol": 0.05}, "moment_muB": {"r²SCAN+rVV10": 1.6, "PBEsol": 0.4, "RPBE": 1.2}, "neighbours_from_the_guest_ang": ["Cu 1.27 -0.65 -2.03", "Cu -1.27 -0.65 -2.03", "Cu 0.00 1.58 -1.93", "Cu 1.26 -2.17 0.06", "Cu -1.26 -2.17 0.06", "Cu 2.54 -0.05 0.02", "Cu -2.54 -0.05 0.02"]}, {"site": 3, "place": "in the foot", "nearest_atoms": "1 Cu of the edge at 2.50 Å, 2 Cu of the terrace at 2.52 Å, 2 Cu of the foot at 2.54 Å and 5 Cu beneath the surface at 2.57 to 2.59 Å", "beyond_the_edge_ang": 1.5, "above_the_edge_ang": -1.99, "energy_relative_to_that_in_the_terrace_eV": {"RPBE": -0.09}, "change_in_the_work_function_eV": {"PBEsol": 0.07}, "moment_muB": {"r²SCAN+rVV10": 0.8, "PBEsol": 0.0, "RPBE": 0.0}, "neighbours_from_the_guest_ang": ["Cu 0.00 -1.63 1.89", "Cu 1.26 2.18 -0.07", "Cu -1.26 2.18 -0.07", "Cu 2.54 0.01 -0.04", "Cu -2.54 0.01 -0.04", "Cu 0.00 1.42 -2.14", "Cu 1.27 -2.24 -0.12", "Cu -1.27 -2.24 -0.12", "Cu 1.26 -0.76 -2.13", "Cu -1.26 -0.76 -2.13"]}, {"site": 4, "place": "added against the step", "nearest_atoms": "2 Cu of the foot at 2.43 Å, 2 Cu of the edge at 2.47 Å and 1 Cu of the terrace at 2.51 Å", "beyond_the_edge_ang": 2.05, "above_the_edge_ang": -0.13, "energy_relative_to_that_in_the_terrace_eV": {"r²SCAN+rVV10": 0.92, "PBEsol": 1.26, "RPBE": 1.02}, "moment_muB": {"r²SCAN+rVV10": 2.0, "PBEsol": 1.5, "RPBE": 1.8}, "neighbours_from_the_guest_ang": ["Cu 1.32 -0.56 -1.96", "Cu -1.32 -0.56 -1.96", "Cu 1.29 -2.11 0.04", "Cu -1.29 -2.11 0.04", "Cu 0.00 1.63 -1.91"]}, {"site": 5, "place": "added on the terrace, in an fcc hollow", "nearest_atoms": "3 Cu of the terrace at 2.38 to 2.39 Å", "above_the_terrace's_plane_ang": 1.76, "energy_relative_to_that_in_the_terrace_eV": {"r²SCAN+rVV10": 1.93, "PBEsol": 2.47, "RPBE": 1.95}, "change_in_the_work_function_eV": {"PBEsol": -0.38}, "moment_muB": {"r²SCAN+rVV10": 2.4, "PBEsol": 2.0, "RPBE": 2.2}, "neighbours_from_the_guest_ang": ["Cu -1.33 -0.73 -1.83", "Cu 1.33 -0.73 -1.83", "Cu 0.00 1.54 -1.82"]}, {"site": 6, "place": "added on the terrace, in an hcp hollow", "nearest_atoms": "3 Cu of the terrace at 2.38 Å", "above_the_terrace's_plane_ang": 1.77, "energy_above_this_place's_lowest_in_the_relaxations_eV": {"PBEsol": 0.04}, "moment_muB": {"PBEsol": 2.1}}], "clean_slab_in_PBEsol": {"work_function_eV": 4.79, "atom_of_the_terrace": {"neighbours_within_3.0_ang": 9, "filled_d_states'_centre_relative_to_the_Fermi_level_eV": -2.6}, "atom_of_the_foot": {"neighbours_within_3.0_ang": 10, "filled_d_states'_centre_relative_to_the_Fermi_level_eV": -2.67}, "atom_of_the_edge": {"neighbours_within_3.0_ang": 7, "filled_d_states'_centre_relative_to_the_Fermi_level_eV": -2.42}}, "bulk_lattices_ang": {"r²SCAN+rVV10": {"a": 3.571}, "PBEsol": {"a": 3.57}, "RPBE": {"a": 3.677}}, "run_times": ["r²SCAN+rVV10 fit of a bulk lattice, in VASP (1 atoms): 269 s on 16 vCPUs (AMD EPYC).", "PBEsol fit of a bulk lattice, in VASP (1 atoms): 50 s on 16 vCPUs (AMD EPYC).", "RPBE fit of a bulk lattice, in VASP (1 atoms): 55 s on 16 vCPUs (AMD EPYC).", "PBEsol relaxation of a slab, in VASP (28 atoms): 550 s on 16 vCPUs (AMD EPYC).", "PBEsol relaxation of a slab, in VASP, 6 runs (84 to 85 atoms): 2,372 to 4,651 s each on 32 vCPUs (AMD EPYC, Intel Xeon).", "PBEsol single point of a slab, in VASP, 7 runs (84 to 85 atoms): 830 to 2,787 s each on 32 vCPUs (AMD EPYC, Intel Xeon).", "r²SCAN+rVV10 single point of a slab, in VASP, 10 runs (84 to 85 atoms): 2,226 to 10,156 s each on 32 vCPUs (AMD EPYC, Intel Xeon).", "RPBE single point of a slab, in VASP, 5 runs (84 to 85 atoms): 2,530 to 3,770 s each on 32 vCPUs (AMD EPYC)."]}